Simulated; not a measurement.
{"series": "added HX (5.2 per nm²), on a rearranged form of amorphous Si₃N₄ with NH₂ and NH", "what_changes": "the halogen X", "about": "These values are gathered from the members' own records, and the series may have further members that aren't given here. A pair of members is compared in the methods that have both. The methods disagree on it if two put it in opposite orders, each by more than any stated margin, and it's otherwise too close to tell if one is within that margin. Signs are counted likewise. A percentage is null where the mean size is within the margin. Agreement between methods doesn't show that they're right.", "quantities": [{"quantity": "the mean energy of HX(g) → HX(surface, split or whole), in eV", "methods_and_checks": ["r²SCAN+rVV10, on the lowest structures that a search on learned potentials and DFT's relaxations found. A mean or a change counts from the starting surface. RPBE, rev-vdW-DF2 and HSE06 are single points on the r²SCAN+rVV10 structures and lattice, and of those only rev-vdW-DF2 has dispersion. The cell keeps the untreated lattice, so a modified layer can be strained. Energies have no zero-point, thermal or spin–orbit terms, and none is a barrier. These values haven't been checked against measurements. The starting surface is a rearranged form, which a search with nothing added found below the surface as it was first made."], "members": [{"member": "F", "note": "Back bonds broken in the cell: 6 (5 of them to the starting surface's bridging OH, NHₓ or F). Added atoms that lie beneath a neighbour, other than H on N, O or a halogen: 0. Atoms other than H, N, O, S and halogens that lie over 1.2 Å from the starting places that they best match: 1 Si (up to 2.4 Å). Still whole: 0 of the 6 HF. New bonds among the surface's own atoms: 2 Si–N. New bonds to the starting surface's terminal groups aren't counted, though those can take part. Formed, and still on the surface: 3 NH₃ (1 bonded to an atom of the surface).", "r²SCAN+rVV10": -1.8, "RPBE": -1.24, "rev-vdW-DF2": -1.6, "HSE06": -1.54}, {"member": "Cl", "note": "Back bonds broken in the cell: 6 (3 of them to the starting surface's bridging OH, NHₓ or F). Added atoms that lie beneath a neighbour, other than H on N, O or a halogen: 0. Atoms other than H, N, O, S and halogens that lie over 1.2 Å from the starting places that they best match: 2 Si (up to 2.5 Å). Still whole: 0 of the 6 HCl. New bonds among the surface's own atoms: 2 Si–N. New bonds to the starting surface's terminal groups aren't counted, though those can take part. Formed, and still on the surface: 2 NH₃ (2 bonded to an atom of the surface).", "r²SCAN+rVV10": -1.36, "RPBE": -0.73, "rev-vdW-DF2": -1.24, "HSE06": -1.09}], "agreement": {"margin": 0.03, "all methods": {"on_each_member's_sign": {"agree": 2, "disagree": 0}, "on_each_pair's_order": {"agree": 1, "disagree": 0}}, "RPBE against r²SCAN+rVV10": {"on_each_member's_sign": {"agree": 2, "disagree": 0}, "on_each_pair's_order": {"agree": 1, "disagree": 0}, "mean_difference": 0.595, "mean_absolute_difference_as_percent_of_the_mean_size": 37.7, "mean_absolute_difference_in_changes_between_members_as_percent_of_their_mean_size": 15.9}, "rev-vdW-DF2 against r²SCAN+rVV10": {"on_each_member's_sign": {"agree": 2, "disagree": 0}, "on_each_pair's_order": {"agree": 1, "disagree": 0}, "mean_difference": 0.16, "mean_absolute_difference_as_percent_of_the_mean_size": 10.1, "mean_absolute_difference_in_changes_between_members_as_percent_of_their_mean_size": 18.2}, "HSE06 against r²SCAN+rVV10": {"on_each_member's_sign": {"agree": 2, "disagree": 0}, "on_each_pair's_order": {"agree": 1, "disagree": 0}, "mean_difference": 0.265, "mean_absolute_difference_as_percent_of_the_mean_size": 16.8, "mean_absolute_difference_in_changes_between_members_as_percent_of_their_mean_size": 2.3}}}, {"quantity": "the rise of the vacuum level over the slab's inside, in eV", "methods_and_checks": ["r²SCAN+rVV10, on the lowest structures that a search on learned potentials and DFT's relaxations found. A mean or a change counts from the starting surface. RPBE, rev-vdW-DF2 and HSE06 are single points on the r²SCAN+rVV10 structures and lattice, and of those only rev-vdW-DF2 has dispersion. The cell keeps the untreated lattice, so a modified layer can be strained. Energies have no zero-point, thermal or spin–orbit terms, and none is a barrier. These values haven't been checked against measurements. The starting surface is a rearranged form, which a search with nothing added found below the surface as it was first made. A rebuilt layer's shift of levels depends on the structure that its search ended in, which all the methods share. In 76 such layers a second search moved it by a mean 22% (0.24 eV) in r²SCAN+rVV10, and by up to 2 eV, with a change of sign. It moved 78 plain overlayers' shifts by a mean 4%, and seven of those by 0.05 to 0.5 eV."], "members": [{"member": "F", "r²SCAN+rVV10": 0.35, "RPBE": 0.32, "rev-vdW-DF2": 0.32, "HSE06": 0.39}, {"member": "Cl", "r²SCAN+rVV10": 1.78, "RPBE": 1.75, "rev-vdW-DF2": 1.71, "HSE06": 1.81}], "agreement": {"margin": 0.03, "all methods": {"on_each_member's_sign": {"agree": 2, "disagree": 0}, "on_each_pair's_order": {"agree": 1, "disagree": 0}}, "RPBE against r²SCAN+rVV10": {"on_each_member's_sign": {"agree": 2, "disagree": 0}, "on_each_pair's_order": {"agree": 1, "disagree": 0}, "mean_difference": -0.03, "mean_absolute_difference_as_percent_of_the_mean_size": 2.8, "mean_absolute_difference_in_changes_between_members_as_percent_of_their_mean_size": 0.0}, "rev-vdW-DF2 against r²SCAN+rVV10": {"on_each_member's_sign": {"agree": 2, "disagree": 0}, "on_each_pair's_order": {"agree": 1, "disagree": 0}, "mean_difference": -0.05, "mean_absolute_difference_as_percent_of_the_mean_size": 4.7, "mean_absolute_difference_in_changes_between_members_as_percent_of_their_mean_size": 2.8}, "HSE06 against r²SCAN+rVV10": {"on_each_member's_sign": {"agree": 2, "disagree": 0}, "on_each_pair's_order": {"agree": 1, "disagree": 0}, "mean_difference": 0.035, "mean_absolute_difference_as_percent_of_the_mean_size": 3.3, "mean_absolute_difference_in_changes_between_members_as_percent_of_their_mean_size": 0.7}}}, {"quantity": "the energy to take off SiX₄(g), in eV", "methods_and_checks": ["r²SCAN+rVV10. Each value is one local removal from the lowest structure that a search found, with ligands from within 5 Å. What stays behind was only relaxed, so a value is an upper bound, and can jump by several eV between members with the atom that was within reach and how well its hole heals. All the methods share those structures, so their agreement doesn't make such a jump a trend in etching. None has been checked against a measurement. RPBE, rev-vdW-DF2 and HSE06 are single points on the r²SCAN+rVV10 structures and lattice, and of those only rev-vdW-DF2 has dispersion. The cell keeps the untreated lattice, so a modified layer can be strained. Energies have no zero-point, thermal or spin–orbit terms, and none is a barrier."], "members": [{"member": "F", "note": "Bonds cut: 2 Si–N and 2 Si–F. It had 2 of its 4 ligands, and took 2 from other atoms.", "r²SCAN+rVV10": 3.73, "RPBE": 2.55, "rev-vdW-DF2": 3.39, "HSE06": 3.1}, {"member": "Cl", "note": "Bonds cut: 2 Si–N and 1 Si–Cl. It had 2 of its 4 ligands, and took 2 from other atoms.", "r²SCAN+rVV10": 3.9, "RPBE": 1.65, "rev-vdW-DF2": 3.63, "HSE06": 2.8}], "agreement": {"margin": 0.03, "all methods": {"on_each_member's_sign": {"agree": 2, "disagree": 0}, "on_each_pair's_order": {"agree": 0, "disagree": 1}}, "RPBE against r²SCAN+rVV10": {"on_each_member's_sign": {"agree": 2, "disagree": 0}, "on_each_pair's_order": {"agree": 0, "disagree": 1}, "mean_difference": -1.72, "mean_absolute_difference_as_percent_of_the_mean_size": 45.0, "mean_absolute_difference_in_changes_between_members_as_percent_of_their_mean_size": 629.4}, "rev-vdW-DF2 against r²SCAN+rVV10": {"on_each_member's_sign": {"agree": 2, "disagree": 0}, "on_each_pair's_order": {"agree": 1, "disagree": 0}, "mean_difference": -0.305, "mean_absolute_difference_as_percent_of_the_mean_size": 8.0, "mean_absolute_difference_in_changes_between_members_as_percent_of_their_mean_size": 41.2}, "HSE06 against r²SCAN+rVV10": {"on_each_member's_sign": {"agree": 2, "disagree": 0}, "on_each_pair's_order": {"agree": 0, "disagree": 1}, "mean_difference": -0.865, "mean_absolute_difference_as_percent_of_the_mean_size": 22.7, "mean_absolute_difference_in_changes_between_members_as_percent_of_their_mean_size": 276.5}}}, {"quantity": "the energy to take off NH₃(g), in eV", "methods_and_checks": ["r²SCAN+rVV10. Each value is one local removal from the lowest structure that a search found, with ligands from within 5 Å. What stays behind was only relaxed, so a value is an upper bound, and can jump by several eV between members with the atom that was within reach and how well its hole heals. All the methods share those structures, so their agreement doesn't make such a jump a trend in etching. None has been checked against a measurement. RPBE, rev-vdW-DF2 and HSE06 are single points on the r²SCAN+rVV10 structures and lattice, and of those only rev-vdW-DF2 has dispersion. The cell keeps the untreated lattice, so a modified layer can be strained. Energies have no zero-point, thermal or spin–orbit terms, and none is a barrier."], "members": [{"member": "F", "note": "Bonds cut: none. It had 3 of its 3 ligands already.", "r²SCAN+rVV10": 0.59, "RPBE": 0.04, "rev-vdW-DF2": 0.49, "HSE06": 0.3}, {"member": "Cl", "note": "Bonds cut: 1 Si–N. It had 3 of its 3 ligands already.", "r²SCAN+rVV10": 1.48, "RPBE": 1.02, "rev-vdW-DF2": 1.44, "HSE06": 1.31}], "agreement": {"margin": 0.03, "all methods": {"on_each_member's_sign": {"agree": 2, "disagree": 0}, "on_each_pair's_order": {"agree": 1, "disagree": 0}}, "RPBE against r²SCAN+rVV10": {"on_each_member's_sign": {"agree": 2, "disagree": 0}, "on_each_pair's_order": {"agree": 1, "disagree": 0}, "mean_difference": -0.505, "mean_absolute_difference_as_percent_of_the_mean_size": 48.8, "mean_absolute_difference_in_changes_between_members_as_percent_of_their_mean_size": 10.1}, "rev-vdW-DF2 against r²SCAN+rVV10": {"on_each_member's_sign": {"agree": 2, "disagree": 0}, "on_each_pair's_order": {"agree": 1, "disagree": 0}, "mean_difference": -0.07, "mean_absolute_difference_as_percent_of_the_mean_size": 6.8, "mean_absolute_difference_in_changes_between_members_as_percent_of_their_mean_size": 6.7}, "HSE06 against r²SCAN+rVV10": {"on_each_member's_sign": {"agree": 2, "disagree": 0}, "on_each_pair's_order": {"agree": 1, "disagree": 0}, "mean_difference": -0.23, "mean_absolute_difference_as_percent_of_the_mean_size": 22.2, "mean_absolute_difference_in_changes_between_members_as_percent_of_their_mean_size": 13.5}}}]}